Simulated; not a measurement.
{"material": "Pnma BaI₂(001) on C2/c Y₂SiO₅(20-1)", "family": "junctions of semiconductors and insulators", "design": {"substrate": "Y2SiO5", "film": "BaI2", "fit": 1}, "method": "One abrupt interface between two stoichiometric slabs in vacuum, at 0 K, with the film strained to the substrate. Indices are on the axes of each space group's standard setting. Each crystal was relaxed beforehand in r²SCAN+rVV10 in VASP. The learned potential PET-MAD ranked its faces and endings, and with D3 chose the arrangement, and but for magnetic metals and some other magnets set the film's thinning and inner displacements and each slab's far face, which DFT holds as they are. r²SCAN+rVV10 in our DFT code (PAW, 480 eV, dipole correction) relaxed up to 6 Å on each side of the interface, and the same atoms of each slab alone, for up to three pairs of endings. The values are those of the pair with the highest work of separation less the cost of its two cuts, which is the potential's less what the bare slabs gain in DFT. Band edges are those of the unstrained bulk crystals in HSE06, plus any spin–orbit shift from r²SCAN in VASP, lined up by the atoms' potentials in each slab's middle, and followed to the interface along any field there.", "check_against_measurements": {"summary": "The valence offsets were compared with published measurements on 103 pairs, whatever face was measured, and the conduction offsets on 40, many of them derived from measured gaps. They were 0.91 and 0.93 eV off (root mean square). Half of the valence offsets were within 0.38 eV, but 19 missed by over 1 eV, and the worst by 3.9 eV. Sorted afterwards, those with a face that is said to be made neutral by a partly filled plane, or with a warning of a field, did no better than predicting no change, and those with a gap of over 6 eV were about 1.2 eV off. The work and the dipole are unchecked. About a fifth of the library was added after this comparison: most of its magnets, ordered alloys and semimetals, every crystal of over 24 atoms, and those with Pr, Nd or a noble gas.", "properties": {"valence offset": {"bar": "missed, with a mean error in a change of 0.92 eV, against a bar of 0.35 and 1.76 for predicting no change", "least_change_taken_as_resolved": "0.95 eV"}, "conduction offset": {"bar": "missed, with a mean error in a change of 0.70 eV, against a bar of 0.35 and 1.42 for predicting no change", "least_change_taken_as_resolved": "0.95 eV"}}}, "known_limit": "Our DFT code often warns that a k-mesh, which is shifted off Γ, lacks the crystal's symmetry. For 107 bulk crystals with that warning, the HSE06 gaps were within 0.1 eV of VASP's. Its effect on the slabs is untested.", "warnings": ["Only those faces of Y₂SiO₅ that have small cells were tried, so it may have one of lower energy.", "Nothing tests how far the two crystals would react in time, or whether this interface could be grown. Other faces, endings or oxygen contents can give very different values."], "caution": "Some of these results are doubtful; see the notes after them.", "substrate": {"formula": "Y2SiO5", "space_group": "C2/c", "lattice_lengths_A": [14.412, 6.704, 10.377], "face": "(20-1)", "cells_in_the_ending": 1, "outer_planes_before_relaxing": "O, YO at 1.0 Å, YSiO₂ at 1.5 Å, O at 1.6 Å", "on_the_relaxed_bare_face": "each element's outermost atom lies at a depth of 0.0 Å for O, 0.9 Å for Y and 1.1 Å for Si", "hse06_gap_eV": 6.56, "r2scan_rvv10_gap_without_spin_orbit_coupling_eV": 5.42, "spin_orbit_coupling_included": true, "bare_ionisation_energy_eV": 7.45, "bare_electron_affinity_eV": 0.89}, "film": {"formula": "BaI2", "space_group": "Pnma", "lattice_lengths_A": [8.895, 5.285, 10.696], "face": "(001)", "cells_in_the_ending": 1, "outer_planes_before_relaxing": "I, Ba at 0.5 Å, I at 1.0 Å, I at 2.5 Å", "on_the_relaxed_bare_face": "each element's outermost atom lies at a depth of 0.0 Å for I and 0.9 Å for Ba", "note": "The lattice lengths are the unstrained crystal's, and the bare levels the strained film's.", "hse06_gap_eV": 3.9, "r2scan_rvv10_gap_without_spin_orbit_coupling_eV": 3.68, "spin_orbit_coupling_included": true, "bare_ionisation_energy_eV": 5.94, "bare_electron_affinity_eV": 2.04}, "fit": "4 cells of BaI₂(001) on 3 of Y₂SiO₅(20-1), with [120] along [132], in 179.8 Å² and 384 atoms; the film is strained by +0.5% and −4.9% in the plane and +2.3% along its normal", "values": {"valence_offset_eV": 1.3, "conduction_offset_eV": -1.36, "work_of_separation_J_per_m2": 0.77, "shortest_distance_across_A": 2.47, "interface_dipole_eV": -0.21, "alignment": "straddling (type I), with the lower conduction edge in BaI₂ and the higher valence edge in BaI₂"}, "standard_errors": {}, "definitions": {"valence_offset_eV": "The film's valence edge less the substrate's.", "conduction_offset_eV": "The film's conduction edge less the substrate's.", "work_of_separation_J_per_m2": "The energy to part the interface into two relaxed slabs, with the film still strained.", "shortest_distance_across_A": "The shortest distance between an atom of the substrate and one of the film.", "interface_dipole_eV": "How far joining raises the film's levels against the substrate's, from where a common vacuum level puts them."}, "search": ["the learned potential PET-MAD, with D3's dispersion, relaxed 32 placings, and has a work of separation of 0.79 J/m² for this one", "Y₂SiO₅ ends, before relaxing and in one cell of its face, in O, YO at 1.0 Å, YSiO₂ at 1.5 Å, O at 1.6 Å", "BaI₂ ends, before relaxing and in one cell of its face, in I, Ba at 0.5 Å, I at 1.0 Å, I at 2.5 Å"], "other_endings": [], "bonding": "shortest distance across 2.47 Å (Ba–O, the film's atom first); contacts within 1.17 times their covalent radii and 0.7 Å of both atoms' shortest: Ba–O 3.3 per nm² at 2.47–2.84 Å, I–Y 6.1 per nm² at 3.12–3.79 Å", "structure": {"cell_A": [[-10.056, -8.938, 0.0], [10.056, -8.938, 0.0], [0.0, 0.0, 56.0]], "symbols": "O O Y O Si Y O O O O Y Si O Y O O O O Y O Si Y O O O O Y Si O Y O O O O Y O Si Y O O O O Y Si O Y O O O O Y O Si Y O O O O Y Si O Y O O O O Y O Si Y O O O O Y Si O Y O O O O Y O Si Y O O O O Y Si O Y O O O O Y O Si Y O O O O Y Si O Y O O O O Y O Si Y O O O O Y Si O Y O O O O Y O Si Y O O O O Y Si O Y O O O O Y O Si Y O O O O Y Si O Y O O O O Y O Si Y O O O O Y Si O Y O O O O Y O Si Y O O O O Y Si O Y O O O O Y O Si Y O O O O Y Si O Y O O O O Y O Si Y O O O O Y Si O Y O O O O Y O Si Y O O O O Y Si O Y O O O O Y O Si Y O O O O Y Si O Y O O O O Y O Si Y O O O O Y Si O Y O O O O Y O Si Y O O O O Y Si O Y O O I Ba I I Ba I I Ba I I Ba I I Ba I I Ba I I Ba I I Ba I I Ba I I Ba I I Ba I I Ba I I Ba I I Ba I I Ba I I Ba I I Ba I I Ba I I Ba I I Ba I I Ba I I Ba I I Ba I I Ba I I Ba I I Ba I I Ba I I Ba I I Ba I I Ba I I Ba I I Ba I", "substrate_atoms": 288, "positions_from_the_learned_potential_A": [[-0.22, -8.02, 6.78], [-3.0, -3.13, 7.33], [4.96, -12.64, 7.71], [4.93, -10.37, 7.73], [-0.6, -6.99, 7.93], [7.07, -9.89, 7.9], [9.23, -9.16, 8.15], [0.23, -5.55, 7.81], [-0.17, -2.81, 8.75], [0.08, -7.75, 9.26], [2.27, -7.0, 8.8], [3.66, -10.17, 8.72], [-2.13, -6.59, 8.4], [-1.9, -4.18, 8.88], [-4.11, -4.79, 9.26], [7.51, -11.02, 9.88], [4.19, -9.66, 10.17], [-3.96, -7.1, 10.83], [-1.64, -7.68, 10.97], [-1.9, -5.08, 11.15], [7.29, -10.65, 11.43], [-4.17, -4.9, 11.5], [0.49, -3.97, 11.6], [6.63, -9.19, 11.71], [0.01, -6.52, 12.06], [6.27, -11.73, 12.09], [4.2, -10.76, 12.18], [-0.61, -5.01, 12.19], [-1.41, -1.64, 12.39], [1.71, -8.02, 12.58], [-2.7, -8.56, 12.79], [-4.33, -5.97, 13.45], [-0.98, -4.57, 13.7], [0.65, -1.98, 14.36], [-1.64, -2.53, 14.57], [1.94, -8.9, 14.76], [-3.96, -5.53, 14.96], [-2.5, -8.72, 14.97], [-0.44, -7.76, 15.06], [-3.34, -4.03, 15.09], [6.7, -10.31, 15.6], [-2.91, -6.58, 15.63], [-0.85, -5.62, 15.71], [0.61, -8.81, 15.73], [1.41, -5.44, 15.92], [4.99, -11.81, 16.12], [-0.65, -3.42, 16.32], [4.33, -9.76, 16.99], [0.98, -8.37, 17.24], [-0.65, -5.78, 17.9], [1.64, -6.32, 18.11], [4.77, -12.69, 18.3], [3.96, -9.32, 18.5], [-0.85, -3.58, 18.51], [-2.91, -2.61, 18.6], [-3.36, -7.82, 18.63], [-3.34, -5.17, 19.14], [-0.44, -1.44, 19.17], [7.55, -9.41, 19.25], [-3.96, -3.66, 19.27], [5.29, -9.23, 19.46], [-1.64, -6.67, 19.66], [0.65, -7.21, 19.86], [-0.98, -4.62, 20.53], [5.72, -12.16, 20.78], [7.35, -9.57, 21.44], [5.06, -10.11, 21.65], [-1.41, -7.55, 21.84], [-0.59, -4.2, 22.04], [0.87, -7.4, 22.04], [-3.76, -6.38, 22.06], [0.02, -2.69, 22.16], [9.94, -8.89, 22.5], [0.49, -5.25, 22.64], [-4.15, -4.3, 22.75], [-2.77, -7.47, 22.75], [-1.89, -4.13, 23.07], [-1.65, -1.52, 23.24], [6.06, -11.05, 23.37], [0.83, -8.49, 24.11], [-2.49, -7.12, 24.29], [-4.04, -4.45, 25.01], [-1.84, -5.02, 25.32], [-2.08, -2.41, 25.49], [0.35, -7.96, 25.55], [5.7, -11.19, 25.44], [0.2, -1.34, 24.97], [-0.09, -6.4, 25.53], [0.05, -3.68, 26.27], [5.89, -9.0, 26.14], [-2.99, -8.22, 26.21], [-0.6, -2.18, 26.14], [1.6, -7.87, 26.61], [1.62, -5.42, 26.63], [-2.89, -6.17, 26.82], [-0.31, -1.24, 27.42], [6.48, -8.02, 6.78], [-6.35, -12.07, 7.33], [1.61, -3.7, 7.71], [1.58, -1.43, 7.73], [6.11, -6.99, 7.93], [-6.34, -9.89, 7.9], [-4.18, -9.16, 8.15], [-3.12, -14.49, 7.81], [-3.52, -11.74, 8.75], [6.78, -7.75, 9.26], [-1.08, -15.94, 8.8], [0.31, -1.23, 8.72], [4.58, -6.59, 8.4], [-5.26, -13.12, 8.88], [2.59, -4.79, 9.26], [-5.9, -11.02, 9.88], [-9.22, -9.66, 10.17], [2.74, -7.1, 10.83], [5.07, -7.68, 10.97], [4.8, -5.08, 11.15], [-6.11, -10.65, 11.43], [2.54, -4.9, 11.5], [-2.87, -12.91, 11.6], [-6.78, -9.19, 11.71], [6.71, -6.52, 12.06], [2.91, -2.79, 12.09], [0.85, -1.82, 12.18], [-3.96, -13.95, 12.19], [-4.77, -10.58, 12.39], [8.41, -8.02, 12.58], [4.0, -8.56, 12.79], [2.37, -5.97, 13.45], [-4.33, -13.51, 13.7], [-2.7, -10.92, 14.36], [-4.99, -11.46, 14.57], [8.64, -8.9, 14.76], [2.74, -5.53, 14.96], [4.2, -8.72, 14.97], [6.27, -7.76, 15.06], [3.36, -4.03, 15.09], [-6.71, -10.31, 15.6], [3.79, -6.58, 15.63], [5.86, -5.62, 15.71], [7.32, -8.81, 15.73], [-1.94, -14.38, 15.92], [1.64, -2.87, 16.12], [-4.0, -12.36, 16.32], [-9.07, -9.76, 16.99], [7.69, -8.37, 17.24], [6.06, -5.78, 17.9], [-1.71, -15.26, 18.11], [1.41, -3.76, 18.3], [-9.44, -9.32, 18.5], [-4.2, -12.52, 18.51], [-6.27, -11.55, 18.6], [3.34, -7.82, 18.63], [3.36, -5.17, 19.14], [-3.79, -10.38, 19.17], [-5.86, -9.41, 19.25], [2.74, -3.66, 19.27], [-8.12, -9.23, 19.46], [5.06, -6.67, 19.66], [7.35, -7.21, 19.86], [-4.33, -13.56, 20.53], [2.37, -3.22, 20.78], [-6.06, -9.57, 21.44], [-8.35, -10.11, 21.65], [5.29, -7.55, 21.84], [-3.94, -13.14, 22.04], [7.59, -7.41, 22.05], [2.93, -6.36, 22.0], [-3.33, -11.63, 22.16], [-3.45, -8.92, 22.49], [-2.85, -14.18, 22.64], [2.52, -4.28, 22.74], [3.92, -7.43, 22.71], [-5.25, -13.07, 23.05], [-5.02, -10.45, 23.22], [-7.31, -11.02, 23.36], [7.52, -8.48, 24.08], [4.12, -7.05, 24.26], [2.57, -4.35, 24.98], [4.82, -4.97, 25.28], [-5.45, -11.33, 25.47], [7.03, -7.98, 25.54], [2.34, -2.14, 25.43], [-3.11, -10.32, 24.98], [6.5, -6.43, 25.55], [-3.38, -12.66, 26.21], [-7.51, -8.89, 26.1], [3.8, -8.12, 26.19], [-3.98, -11.14, 26.13], [8.32, -7.78, 26.5], [-1.75, -14.43, 26.6], [3.7, -6.06, 26.78], [-3.79, -10.19, 27.41], [-6.93, -8.02, 6.78], [0.35, -12.07, 7.33], [-1.75, -12.64, 7.71], [-1.77, -10.37, 7.73], [-7.3, -6.99, 7.93], [0.36, -9.89, 7.9], [2.53, -9.16, 8.15], [3.58, -14.49, 7.81], [3.18, -11.74, 8.75], [-6.63, -7.75, 9.26], [-4.43, -7.0, 8.8], [-3.04, -10.17, 8.72], [1.22, -15.53, 8.4], [1.45, -13.12, 8.88], [-0.76, -13.73, 9.26], [0.81, -11.02, 9.88], [-2.51, -9.66, 10.17], [-0.61, -16.04, 10.83], [-8.34, -7.68, 10.97], [1.45, -14.02, 11.15], [0.59, -10.65, 11.43], [-0.81, -13.84, 11.5], [3.84, -12.91, 11.6], [-0.07, -9.19, 11.71], [-6.7, -6.52, 12.06], [-0.44, -11.73, 12.09], [-2.5, -10.76, 12.18], [2.74, -13.95, 12.19], [1.94, -10.58, 12.39], [-4.99, -8.02, 12.58], [-9.41, -8.56, 12.79], [-0.98, -14.91, 13.45], [2.37, -13.51, 13.7], [4.0, -10.92, 14.36], [1.71, -11.46, 14.57], [-4.77, -8.9, 14.76], [-0.61, -14.47, 14.96], [-9.21, -8.72, 14.97], [-7.14, -7.76, 15.06], [0.01, -12.96, 15.09], [-0.01, -10.31, 15.6], [0.44, -15.52, 15.63], [2.5, -14.55, 15.71], [-6.09, -8.81, 15.73], [-5.29, -5.44, 15.92], [-1.71, -11.81, 16.12], [2.7, -12.36, 16.32], [-2.37, -9.76, 16.99], [-5.72, -8.37, 17.24], [2.7, -14.71, 17.9], [-5.06, -6.32, 18.11], [-1.94, -12.69, 18.3], [-2.74, -9.32, 18.5], [2.5, -12.52, 18.51], [0.44, -11.55, 18.6], [-0.01, -16.76, 18.63], [0.01, -14.1, 19.14], [2.91, -10.38, 19.17], [0.85, -9.41, 19.25], [-0.61, -12.6, 19.27], [-1.41, -9.23, 19.46], [1.71, -15.61, 19.66], [-6.06, -7.21, 19.86], [2.37, -13.56, 20.53], [-0.98, -12.16, 20.78], [0.65, -9.57, 21.44], [-1.64, -10.11, 21.65], [-8.12, -7.55, 21.84], [2.76, -13.12, 22.04], [-5.84, -7.39, 22.04], [-0.4, -15.3, 22.05], [3.35, -11.6, 22.14], [3.22, -8.88, 22.46], [3.85, -14.16, 22.64], [-0.8, -13.23, 22.73], [0.59, -16.39, 22.76], [1.47, -13.03, 23.1], [1.72, -10.44, 23.22], [-0.57, -11.02, 23.4], [-5.84, -8.41, 24.08], [0.83, -16.0, 24.31], [-0.78, -13.32, 24.99], [1.48, -13.94, 25.36], [1.28, -11.47, 25.93], [-6.36, -7.88, 25.53], [-1.02, -11.18, 25.44], [3.4, -10.16, 25.02], [-6.8, -6.3, 25.56], [3.79, -12.39, 26.24], [-0.75, -8.99, 26.25], [0.4, -17.12, 26.29], [2.84, -11.07, 26.27], [-5.08, -7.75, 26.52], [-4.99, -5.47, 26.75], [0.36, -15.0, 26.79], [3.11, -10.09, 27.57], [2.69, -8.26, 49.22], [0.18, -15.08, 48.37], [0.18, -11.52, 48.39], [2.69, -13.98, 46.44], [2.69, -10.54, 46.1], [0.18, -17.02, 45.45], [0.19, -12.55, 43.66], [2.7, -15.04, 43.2], [2.7, -9.62, 42.61], [0.19, -16.0, 41.05], [0.19, -10.58, 40.47], [2.71, -13.07, 40.01], [2.7, -8.6, 38.19], [0.19, -15.04, 37.73], [0.19, -11.52, 37.15], [2.7, -14.08, 35.58], [2.7, -10.56, 35.0], [0.18, -17.01, 34.54], [0.16, -12.66, 32.82], [2.63, -15.07, 32.15], [2.28, -9.39, 31.68], [0.05, -16.15, 29.91], [0.72, -9.49, 28.61], [2.7, -13.19, 29.2], [-2.33, -8.26, 49.22], [5.21, -6.15, 48.37], [-4.85, -11.52, 48.39], [-2.34, -13.98, 46.44], [-2.33, -10.54, 46.1], [5.21, -8.08, 45.45], [-4.84, -12.55, 43.66], [-2.33, -15.04, 43.2], [-2.33, -9.62, 42.61], [5.22, -7.06, 41.05], [-4.84, -10.58, 40.47], [-2.32, -13.07, 40.01], [-2.32, -8.6, 38.19], [5.21, -6.11, 37.73], [-4.84, -11.52, 37.15], [-2.33, -14.08, 35.58], [-2.33, -10.56, 35.0], [5.21, -8.07, 34.54], [-4.67, -12.54, 32.71], [-2.24, -15.17, 32.31], [-1.72, -9.39, 31.49], [5.25, -6.78, 29.82], [-4.42, -10.48, 29.81], [-1.3, -12.3, 28.8], [7.72, -8.26, 49.22], [-4.85, -6.15, 48.37], [5.21, -11.52, 48.39], [-2.34, -5.04, 46.44], [7.72, -10.54, 46.1], [-4.84, -8.08, 45.45], [5.21, -12.55, 43.66], [-2.33, -6.1, 43.2], [7.73, -9.62, 42.61], [-4.84, -7.06, 41.05], [5.22, -10.58, 40.47], [-2.32, -4.13, 40.01], [7.73, -8.6, 38.19], [-4.84, -6.11, 37.73], [5.21, -11.52, 37.15], [-2.33, -5.14, 35.58], [7.73, -10.56, 35.0], [-4.84, -8.07, 34.54], [5.1, -12.55, 32.73], [-2.35, -6.14, 32.32], [7.46, -9.62, 31.72], [-4.66, -7.0, 29.92], [4.72, -10.43, 29.74], [-3.0, -3.47, 28.56], [-7.36, -8.26, 49.22], [0.18, -6.15, 48.37], [0.18, -2.58, 48.39], [2.69, -5.04, 46.44], [-7.36, -10.54, 46.1], [0.18, -8.08, 45.45], [0.19, -3.61, 43.66], [2.7, -6.1, 43.2], [-7.35, -9.62, 42.61], [0.19, -7.06, 41.05], [0.19, -1.64, 40.47], [2.71, -4.13, 40.01], [-7.35, -8.6, 38.19], [0.19, -6.11, 37.73], [0.19, -2.59, 37.15], [2.7, -5.14, 35.58], [-7.35, -10.56, 35.0], [0.18, -8.07, 34.54], [0.18, -3.64, 32.85], [2.83, -6.07, 32.28], [-7.29, -9.61, 31.66], [0.31, -6.12, 29.63], [-0.02, -1.77, 29.83], [2.88, -3.17, 28.49]], "relaxed_positions_A": [[-0.22, -8.02, 6.78], [-3.0, -3.13, 7.33], [4.96, -12.64, 7.71], [4.93, -10.37, 7.73], [-0.6, -6.99, 7.93], [7.07, -9.89, 7.9], [9.23, -9.16, 8.15], [0.23, -5.55, 7.81], [-0.17, -2.81, 8.75], [0.08, -7.75, 9.26], [2.27, -7.0, 8.8], [3.66, -10.17, 8.72], [-2.13, -6.59, 8.4], [-1.9, -4.18, 8.88], [-4.11, -4.79, 9.26], [7.51, -11.02, 9.88], [4.19, -9.66, 10.17], [-3.96, -7.1, 10.83], [-1.64, -7.68, 10.97], [-1.9, -5.08, 11.15], [7.29, -10.65, 11.43], [-4.17, -4.9, 11.5], [0.49, -3.97, 11.6], [6.63, -9.19, 11.71], [0.01, -6.52, 12.06], [6.27, -11.73, 12.09], [4.2, -10.76, 12.18], [-0.61, -5.01, 12.19], [-1.41, -1.64, 12.39], [1.71, -8.02, 12.58], [-2.7, -8.56, 12.79], [-4.33, -5.97, 13.45], [-0.98, -4.57, 13.7], [0.65, -1.98, 14.36], [-1.64, -2.53, 14.57], [1.94, -8.9, 14.76], [-3.96, -5.53, 14.96], [-2.5, -8.72, 14.97], [-0.44, -7.76, 15.06], [-3.34, -4.03, 15.09], [6.7, -10.31, 15.6], [-2.91, -6.58, 15.63], [-0.85, -5.62, 15.71], [0.61, -8.81, 15.73], [1.41, -5.44, 15.92], [4.99, -11.81, 16.12], [-0.65, -3.42, 16.32], [4.33, -9.76, 16.99], [0.98, -8.37, 17.24], [-0.65, -5.78, 17.9], [1.64, -6.32, 18.11], [4.77, -12.69, 18.3], [3.96, -9.32, 18.5], [-0.85, -3.58, 18.51], [-2.91, -2.61, 18.6], [-3.36, -7.82, 18.63], [-3.34, -5.17, 19.14], [-0.44, -1.44, 19.17], [7.55, -9.41, 19.25], [-3.96, -3.66, 19.27], [5.29, -9.23, 19.46], [-1.64, -6.67, 19.66], [0.65, -7.21, 19.86], [-0.98, -4.62, 20.53], [5.72, -12.16, 20.78], [7.35, -9.57, 21.44], [5.06, -10.11, 21.65], [-1.41, -7.55, 21.84], [-0.59, -4.2, 22.05], [0.87, -7.4, 22.04], [-3.76, -6.38, 22.05], [0.02, -2.69, 22.16], [9.93, -8.89, 22.5], [0.49, -5.25, 22.65], [-4.16, -4.3, 22.75], [-2.77, -7.46, 22.74], [-1.89, -4.12, 23.06], [-1.65, -1.52, 23.24], [6.06, -11.05, 23.37], [0.83, -8.49, 24.12], [-2.5, -7.12, 24.29], [-4.04, -4.45, 25.01], [-1.84, -5.02, 25.32], [-2.08, -2.41, 25.5], [0.35, -7.97, 25.57], [5.7, -11.19, 25.44], [0.2, -1.34, 24.95], [-0.11, -6.42, 25.55], [0.06, -3.68, 26.27], [5.89, -9.01, 26.16], [-2.98, -8.21, 26.2], [-0.59, -2.18, 26.14], [1.6, -7.88, 26.62], [1.62, -5.43, 26.63], [-2.9, -6.17, 26.81], [-0.28, -1.24, 27.41], [6.48, -8.02, 6.78], [-6.35, -12.07, 7.33], [1.61, -3.7, 7.71], [1.58, -1.43, 7.73], [6.11, -6.99, 7.93], [-6.34, -9.89, 7.9], [-4.18, -9.16, 8.15], [-3.12, -14.49, 7.81], [-3.52, -11.74, 8.75], [6.78, -7.75, 9.26], [-1.08, -15.94, 8.8], [0.31, -1.23, 8.72], [4.58, -6.59, 8.4], [-5.26, -13.12, 8.88], [2.59, -4.79, 9.26], [-5.9, -11.02, 9.88], [-9.22, -9.66, 10.17], [2.74, -7.1, 10.83], [5.07, -7.68, 10.97], [4.8, -5.08, 11.15], [-6.11, -10.65, 11.43], [2.54, -4.9, 11.5], [-2.87, -12.91, 11.6], [-6.78, -9.19, 11.71], [6.71, -6.52, 12.06], [2.91, -2.79, 12.09], [0.85, -1.82, 12.18], [-3.96, -13.95, 12.19], [-4.77, -10.58, 12.39], [8.41, -8.02, 12.58], [4.0, -8.56, 12.79], [2.37, -5.97, 13.45], [-4.33, -13.51, 13.7], [-2.7, -10.92, 14.36], [-4.99, -11.46, 14.57], [8.64, -8.9, 14.76], [2.74, -5.53, 14.96], [4.2, -8.72, 14.97], [6.27, -7.76, 15.06], [3.36, -4.03, 15.09], [-6.71, -10.31, 15.6], [3.79, -6.58, 15.63], [5.86, -5.62, 15.71], [7.32, -8.81, 15.73], [-1.94, -14.38, 15.92], [1.64, -2.87, 16.12], [-4.0, -12.36, 16.32], [-9.07, -9.76, 16.99], [7.69, -8.37, 17.24], [6.06, -5.78, 17.9], [-1.71, -15.26, 18.11], [1.41, -3.76, 18.3], [-9.44, -9.32, 18.5], [-4.2, -12.52, 18.51], [-6.27, -11.55, 18.6], [3.34, -7.82, 18.63], [3.36, -5.17, 19.14], [-3.79, -10.38, 19.17], [-5.86, -9.41, 19.25], [2.74, -3.66, 19.27], [-8.12, -9.23, 19.46], [5.06, -6.67, 19.66], [7.35, -7.21, 19.86], [-4.33, -13.56, 20.53], [2.37, -3.22, 20.78], [-6.06, -9.57, 21.44], [-8.35, -10.11, 21.65], [5.29, -7.55, 21.84], [-3.94, -13.14, 22.04], [7.59, -7.41, 22.04], [2.93, -6.35, 21.99], [-3.33, -11.63, 22.16], [-3.46, -8.92, 22.49], [-2.86, -14.18, 22.65], [2.52, -4.28, 22.74], [3.91, -7.43, 22.7], [-5.25, -13.06, 23.05], [-5.02, -10.45, 23.22], [-7.31, -11.01, 23.36], [7.5, -8.48, 24.08], [4.11, -7.04, 24.25], [2.57, -4.35, 24.98], [4.82, -4.97, 25.28], [-5.46, -11.34, 25.48], [7.02, -7.99, 25.55], [2.34, -2.14, 25.43], [-3.12, -10.32, 24.96], [6.47, -6.44, 25.57], [-3.35, -12.65, 26.19], [-7.5, -8.9, 26.11], [3.8, -8.13, 26.17], [-3.97, -11.14, 26.12], [8.32, -7.79, 26.5], [-1.76, -14.44, 26.6], [3.69, -6.07, 26.77], [-3.76, -10.19, 27.4], [-6.93, -8.02, 6.78], [0.35, -12.07, 7.33], [-1.75, -12.64, 7.71], [-1.77, -10.37, 7.73], [-7.3, -6.99, 7.93], [0.36, -9.89, 7.9], [2.53, -9.16, 8.15], [3.58, -14.49, 7.81], [3.18, -11.74, 8.75], [-6.63, -7.75, 9.26], [-4.43, -7.0, 8.8], [-3.04, -10.17, 8.72], [1.22, -15.53, 8.4], [1.45, -13.12, 8.88], [-0.76, -13.73, 9.26], [0.81, -11.02, 9.88], [-2.51, -9.66, 10.17], [-0.61, -16.04, 10.83], [-8.34, -7.68, 10.97], [1.45, -14.02, 11.15], [0.59, -10.65, 11.43], [-0.81, -13.84, 11.5], [3.84, -12.91, 11.6], [-0.07, -9.19, 11.71], [-6.7, -6.52, 12.06], [-0.44, -11.73, 12.09], [-2.5, -10.76, 12.18], [2.74, -13.95, 12.19], [1.94, -10.58, 12.39], [-4.99, -8.02, 12.58], [-9.41, -8.56, 12.79], [-0.98, -14.91, 13.45], [2.37, -13.51, 13.7], [4.0, -10.92, 14.36], [1.71, -11.46, 14.57], [-4.77, -8.9, 14.76], [-0.61, -14.47, 14.96], [-9.21, -8.72, 14.97], [-7.14, -7.76, 15.06], [0.01, -12.96, 15.09], [-0.01, -10.31, 15.6], [0.44, -15.52, 15.63], [2.5, -14.55, 15.71], [-6.09, -8.81, 15.73], [-5.29, -5.44, 15.92], [-1.71, -11.81, 16.12], [2.7, -12.36, 16.32], [-2.37, -9.76, 16.99], [-5.72, -8.37, 17.24], [2.7, -14.71, 17.9], [-5.06, -6.32, 18.11], [-1.94, -12.69, 18.3], [-2.74, -9.32, 18.5], [2.5, -12.52, 18.51], [0.44, -11.55, 18.6], [-0.01, -16.76, 18.63], [0.01, -14.1, 19.14], [2.91, -10.38, 19.17], [0.85, -9.41, 19.25], [-0.61, -12.6, 19.27], [-1.41, -9.23, 19.46], [1.71, -15.61, 19.66], [-6.06, -7.21, 19.86], [2.37, -13.56, 20.53], [-0.98, -12.16, 20.78], [0.65, -9.57, 21.44], [-1.64, -10.11, 21.65], [-8.12, -7.55, 21.84], [2.76, -13.12, 22.05], [-5.83, -7.39, 22.04], [-0.4, -15.29, 22.05], [3.36, -11.61, 22.14], [3.22, -8.88, 22.47], [3.85, -14.17, 22.64], [-0.81, -13.23, 22.73], [0.58, -16.38, 22.75], [1.47, -13.02, 23.09], [1.72, -10.44, 23.22], [-0.57, -11.02, 23.4], [-5.85, -8.41, 24.08], [0.82, -16.0, 24.3], [-0.78, -13.32, 24.98], [1.47, -13.94, 25.34], [1.29, -11.47, 25.94], [-6.36, -7.89, 25.54], [-1.03, -11.18, 25.43], [3.41, -10.19, 25.0], [-6.82, -6.31, 25.58], [3.81, -12.39, 26.28], [-0.75, -9.0, 26.26], [0.4, -17.11, 26.28], [2.85, -11.07, 26.27], [-5.07, -7.75, 26.52], [-4.99, -5.47, 26.74], [0.35, -14.99, 26.78], [3.14, -10.08, 27.55], [2.69, -8.26, 49.2], [0.18, -15.08, 48.35], [0.18, -11.52, 48.37], [2.69, -13.98, 46.42], [2.69, -10.54, 46.08], [0.18, -17.02, 45.43], [0.18, -12.54, 43.64], [2.7, -15.03, 43.18], [2.7, -9.61, 42.59], [0.19, -16.0, 41.03], [0.19, -10.58, 40.45], [2.71, -13.07, 39.99], [2.7, -8.59, 38.17], [0.19, -15.04, 37.71], [0.19, -11.52, 37.13], [2.7, -14.08, 35.56], [2.7, -10.56, 34.98], [0.18, -17.01, 34.52], [0.16, -12.61, 32.84], [2.63, -15.06, 32.14], [2.33, -9.38, 31.66], [0.08, -16.15, 29.91], [0.74, -9.58, 28.6], [2.66, -13.06, 29.31], [-2.34, -8.26, 49.2], [5.2, -6.14, 48.35], [-4.85, -11.52, 48.37], [-2.34, -13.98, 46.42], [-2.33, -10.54, 46.08], [5.21, -8.08, 45.43], [-4.84, -12.54, 43.64], [-2.33, -15.03, 43.18], [-2.33, -9.61, 42.59], [5.22, -7.06, 41.03], [-4.84, -10.58, 40.45], [-2.32, -13.07, 39.99], [-2.33, -8.59, 38.17], [5.21, -6.1, 37.71], [-4.84, -11.52, 37.13], [-2.33, -14.08, 35.56], [-2.33, -10.56, 34.98], [5.21, -8.07, 34.52], [-4.68, -12.53, 32.7], [-2.24, -15.15, 32.27], [-1.76, -9.38, 31.49], [5.25, -6.76, 29.81], [-4.44, -10.43, 29.78], [-1.36, -12.34, 28.87], [7.72, -8.26, 49.2], [-4.85, -6.14, 48.35], [5.21, -11.52, 48.37], [-2.34, -5.04, 46.42], [7.72, -10.54, 46.08], [-4.85, -8.08, 45.43], [5.21, -12.54, 43.64], [-2.33, -6.1, 43.18], [7.73, -9.61, 42.59], [-4.84, -7.06, 41.03], [5.22, -10.58, 40.45], [-2.32, -4.13, 39.99], [7.73, -8.59, 38.17], [-4.84, -6.1, 37.71], [5.21, -11.52, 37.13], [-2.33, -5.14, 35.56], [7.73, -10.56, 34.98], [-4.85, -8.07, 34.52], [5.13, -12.52, 32.75], [-2.36, -6.12, 32.28], [7.49, -9.6, 31.71], [-4.72, -6.96, 29.92], [4.78, -10.37, 29.68], [-2.96, -3.48, 28.59], [-7.36, -8.26, 49.2], [0.18, -6.14, 48.35], [0.18, -2.58, 48.37], [2.69, -5.04, 46.42], [-7.36, -10.54, 46.08], [0.18, -8.08, 45.43], [0.18, -3.61, 43.64], [2.7, -6.1, 43.18], [-7.35, -9.61, 42.59], [0.19, -7.06, 41.03], [0.19, -1.64, 40.45], [2.71, -4.13, 39.99], [-7.35, -8.59, 38.17], [0.19, -6.1, 37.71], [0.19, -2.59, 37.13], [2.7, -5.14, 35.56], [-7.36, -10.56, 34.98], [0.18, -8.07, 34.52], [0.18, -3.63, 32.84], [2.8, -6.06, 32.24], [-7.3, -9.61, 31.66], [0.26, -6.17, 29.62], [-0.01, -1.76, 29.81], [2.89, -3.2, 28.53]], "largest_force_eV_per_A": 0.065}, "notes_on_the_results": {"warnings": ["The joined cell has rearranged, moving an atom of Ba in BaI₂ by 1.5 Å, and another search could end elsewhere."]}, "run_times": ["structure search with the learned potential PET-MAD and D3 (384 atoms): 1,606 s on 16 vCPUs (AMD EPYC).", "r²SCAN+rVV10 potentials and edges of a bulk crystal in our DFT code, 2 runs (12 to 32 atoms): 6 to 22 s each on 16 vCPUs (AMD EPYC, Intel Xeon).", "HSE06 band edges of a bulk crystal in our DFT code (32 atoms): 7 s on 60 vCPUs (AMD EPYC).", "HSE06 band edges of a bulk crystal in our DFT code (12 atoms): 20 s on 16 vCPUs (AMD EPYC).", "r²SCAN+rVV10 relaxation of a slab in our DFT code (384 atoms): 1,271 s on 60 vCPUs (AMD EPYC).", "r²SCAN+rVV10 single point of a slab in our DFT code (384 atoms): 454 s on 60 vCPUs (AMD EPYC).", "r²SCAN+rVV10 relaxation of a slab in our DFT code, 2 runs (96 to 288 atoms): 114 to 411 s each on 16 vCPUs (AMD EPYC, Intel Xeon).", "r²SCAN+rVV10 single point of a slab in our DFT code, 2 runs (96 to 288 atoms): 130 to 322 s each on 16 vCPUs (AMD EPYC)."]}